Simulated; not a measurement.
{"film": "amorphous In–Ga oxide (In:Ga = 1:5)", "defect": "an added O₂ molecule", "method": "Plane-wave PAW DFT in our DFT code, at the one k-point (¼, ¼, ¼) and at the film's own fixed lattice. r²SCAN found the structures, with the middle of a smooth cutoff at 330 eV in the searches and then at 540 eV. HSE06, DD-PBE0 and HISS are single points at those structures, at 510 eV. DD-PBE0 has 1/ε∞ = 0.298 of exact exchange, by the film's calculated ε∞, and HISS is a double range-separated hybrid. An even number of electrons was relaxed without spin, and then tested for a lower magnetic state in r²SCAN, but not in the hybrids. \"HSE06, relaxed\" is no single point, but has each structure converged again in HSE06. At each charge DFT relaxed starting structures about the site. Where a first round of those gave a form of the wanted sort, with an even number of electrons, a learned potential proposed more. The lowest form of that sort was taken, which needn't be the lowest in the cell. Where hops were searched, it then settled, step by step, into any lower minimum that it reaches with its charge kept, either over less than 0.2 eV or, if that minimum is no hop away, by a way no higher than its lowest hop. The film wasn't annealed about it. The two added O stay bonded: as a molecule at 0, a superoxide at −1 and a peroxide at −2. Unlike other even forms, the molecule was relaxed with spin, as a triplet, and has to keep at least 1.4 of its spin of 2 on its own atoms. Two separate added O may lie lower, and so may the charge −4, as two oxide ions. The first starts lay within about 3.5 Å of the chosen O, and were followed wherever they relaxed to. No dispersion correction was added, which would lower a molecule's energy in the film. Its turning and rattling are treated as harmonic vibrations, which is crude in a wide void. A hop moves the defect by over 1.5 Å, or changes which anions are bonded to each other. It keeps its charge all the way, and in r²SCAN has a barrier back of at least 0.15 eV. Ways on which the charge leaves for a band weren't aimed at, and don't count. A hop may only cross the void that it's in, and leaving that can take several times as much, so the lowest doesn't show how mobile it is. It starts beside its cell's widest void, so the barriers to leaving that are probably higher than those between narrower places. Only the triplet's moves to other voids were aimed at, and at most sites only to those in which the molecule has at least 1.6 of its spin. That shuts out narrow voids, and any where it shares its spin with the film's O. A way counts if it keeps 1.4 at every minimum, though it may have less at a saddle. Splitting, or bonding to the film's O as a singlet, may be easier. A hop's barrier is r²SCAN's highest saddle over the start, with no zero-point energy or correction for images. Where it has several, those within 0.1 eV of that one were tested too, and some lower ones, as where its prefactor is large. Its rate adds the waiting time over any of them that lengthens the wait by a quarter or more in some method. An untested one may still be the slowest. A rate is along that one way, and counts no time in any minimum but the start. A hop's end may fall further. A single hop may be undone, so these aren't the activation energies of diffusion. Rates are from harmonic transition-state theory with quantum modes and no thermal expansion, times Skodje and Truhlar's tunnelling factor for a parabolic barrier. A prefactor is one saddle's rate divided by exp(−barrier/kT), so it includes the zero-point energy, which the barrier leaves out. Every method's rate has r²SCAN's prefactor, in which any other mode within 15 cm⁻¹ of zero counts as 15. A hop is a site's lowest of its sort in r²SCAN, even where the defect would sooner ionise. A site has no value where none of that sort was converged, and may have none where its search suggests a lower one, so those that have one needn't be typical. Nor has it one in a method in which the hop is shallow, with a filled level at its start or a counted saddle over the conduction edge or within 0.3 eV of it. Of a site's hops that end with the same sort of bonds among anions, only the lowest counts, and none does where a lower way was left unjoined. Two sites that lead to one form and hop count once. Each quantity is over the sites that have it in all the methods shown, if there are at least four, and a method that lacks over a fifth of its sites isn't shown. Any groups are by the metals about the defect's anion at the start.", "film's_making": "The film is modelled by 8 cubic, periodic and stoichiometric cells of 180 atoms, with no surface and no hydrogen of their own. A learned potential cooled each from a melt, at 10 K/ps from 1,900 to 700 K, at no pressure. r²SCAN relaxed the cells to zero pressure, though a cube keeps a shear stress of about 1 GPa, and aged them: it put a vacancy (neutral, and +2) or a proton at each O, or a hydride beside each metal atom, relaxed, undid that and relaxed again, and kept any form that was over 0.04 eV lower with no O–O or metal–metal bond. A wider search can still find lower ones. A sputtered or ALD film isn't made so, and its structure may differ.", "known_errors": {"hops": "At 14 sites of seven such defects in two compositions, r²SCAN's search was repeated with about twice the starts and paths. Two, of F and Cl in an O's place, found lower starts and hadn't ended. Of the others' 14 lowest barriers, eight stayed within 0.05 eV, and six fell, by 3 to 23%, so a lower hop is often missed. Converged again in cells four times as large, in r²SCAN at the lower cutoff, 13 barriers moved by 0.06 eV (root mean square; 4% of their mean), and one of them by about 20%. Another, which moves 26 atoms, didn't converge there. At the same structures, 94 r²SCAN barriers, none of them O₂'s, differed in VASP by 0.05 eV (root mean square; 4% of their mean), and the oxide ion's by 9%. Against the RPA at the same structures, 131 barriers of F, Cl, N₂ and the oxide ion differed by 8% in r²SCAN, 4% in HSE06, 5% in DD-PBE0 and 14% in HISS (root mean squares, over their mean of 1.3 eV). These defects' prefactors weren't tested, and nor was the harmonic approximation."}, "lab_check": {"hops": "We know of no measured barrier or rate that is surely this defect's, so these values are unchecked."}, "density_g/cm³": 5.5, "sites": "8 in 8 cells, each an O that was chosen beside its cell's widest void", "sites_at_which_a_hop_was_found,_by_charge": {"0": 5}, "the barrier of the lowest hop found at charge 0 (O₂ moves to another place), in eV": {"sites": 4, "mean": {"r²SCAN": 1.96, "HSE06": 2.06, "DD-PBE0": 2.08, "HISS": 2.13, "HSE06, relaxed": 2.05}, "standard_deviation": {"r²SCAN": 0.7, "HSE06": 0.79, "DD-PBE0": 0.79, "HISS": 0.79, "HSE06, relaxed": 0.76}, "least": {"r²SCAN": 1.13, "HSE06": 1.12, "DD-PBE0": 1.13, "HISS": 1.18, "HSE06, relaxed": 1.14}, "most": {"r²SCAN": 2.81, "HSE06": 3.04, "DD-PBE0": 3.05, "HISS": 3.1, "HSE06, relaxed": 3.0}, "note": "Those that have it needn't be typical. At 4 of them, in some method and with electrons at the conduction edge, the defect may sooner change its charge."}, "log10 of the rate per second of the lowest hop found at charge 0 (O₂ moves to another place), at 100 °C": {"sites": 4, "mean": {"r²SCAN": -14.1, "HSE06": -15.5, "DD-PBE0": -15.7, "HISS": -16.4, "HSE06, relaxed": -15.3}, "standard_deviation": {"r²SCAN": 9.8, "HSE06": 11.0, "DD-PBE0": 11.1, "HISS": 11.1, "HSE06, relaxed": 10.7}}, "log10 of the rate per second of the lowest hop found at charge 0 (O₂ moves to another place), at 250 °C": {"sites": 4, "mean": {"r²SCAN": -6.5, "HSE06": -7.5, "DD-PBE0": -7.7, "HISS": -8.1, "HSE06, relaxed": -7.4}, "standard_deviation": {"r²SCAN": 7.1, "HSE06": 7.9, "DD-PBE0": 8.0, "HISS": 8.0, "HSE06, relaxed": 7.7}}, "log10 of the rate per second of the lowest hop found at charge 0 (O₂ moves to another place), at 400 °C": {"sites": 4, "mean": {"r²SCAN": -2.3, "HSE06": -3.1, "DD-PBE0": -3.2, "HISS": -3.5, "HSE06, relaxed": -3.0}, "standard_deviation": {"r²SCAN": 5.6, "HSE06": 6.3, "DD-PBE0": 6.3, "HISS": 6.3, "HSE06, relaxed": 6.1}}}